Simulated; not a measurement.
{"subject": "Segregation of Cl to the Σ17 (530)[001] symmetric tilt boundary of W (bcc)", "series": ["Guests at the Σ17 (530)[001] symmetric tilt boundary of W (bcc), in which the guest changes", "Cl at the grain boundaries of W (bcc), in which the boundary changes", "Cl at the Σ17 (530)[001] symmetric tilt boundary of bcc metals, in which the host changes"], "method": "Plane-wave PAW r²SCAN, at a cutoff of 360 eV, with no spin–orbit coupling, zero-point energy or entropy. The periodic cell has 144 sites and one guest for every 0.88 nm² of the boundary, 9.5 Å from its images. Its size is fixed, and its second boundary, whose atoms are held, is 13.3 Å away. The learned potential PET-MAD proposed forms at the boundary from 62 starts. r²SCAN relaxed 7 of those forms, mostly the likeliest to be lowest. The perfect crystal, in a cell of 128 sites, was searched likewise. The starts had the guest both on sites and in holes, and an atom that it replaces goes to the perfect crystal. A guest beside a vacancy wasn't tried, and a large one may lie lower there. Relaxations ran to 0.015 eV/Å, looser than the program's default, on 4 k-points with a Gaussian smearing of 0.25 eV. Each energy is a single point on 25 k-points, at a smearing of 0.15 eV, with a search for lower electronic states, extrapolated to no smearing. In those the program solves a few k-points and interpolates to the rest, which isn't its default, and the search's trials take a coarser mesh. The other cells' meshes are about as dense. The other methods are such single points on r²SCAN's lowest structures, scaled to their own volume of W: PBEsol (390 eV, lengths × 0.9952) and RPBE (390 eV, lengths × 1.0091). Neighbours are an element's atoms up to 1.25 times as far as its nearest. A segregation energy is a form's energy less that of the guest's lowest form in the perfect crystal, so a negative one means that the boundary binds it. Whether the guest would dissolve or precipitate isn't tested.", "known_errors": "In our tests on 14 cases in metals, twice the area moved the lowest segregation energy by 0.04 eV on average (6% of the mean size, and at most 0.20 eV), and the change in the work of separation by 0.05 eV on average (5% of the mean size, and at most 0.39 eV). Harder searches on other potentials found a form over 0.05 eV lower, in the bulk or at the boundary, in none of 40 random cases, and on the faces in 1 of 40.", "lab_check": "This sort missed its lab check, of segregation energies in metals. Differences between guests' enthalpies in one metal were off by 0.43 eV, or 139% of their measured size. The median of three of our higher-energy boundaries stood for a polycrystal. Ours is the lowest site's energy at 0 K, while a measurement is made hot, and averages over many sites.", "clean_boundary": {"method": "r²SCAN", "crystal": "bcc", "sigma": 17, "disorientation_deg": 28.07, "energy_J_m2": 2.791, "excess_volume_A": 0.29, "work_of_separation_J_m2": 5.08, "roomiest_hole_radius_A": 2.07, "roomiest_hole_radius_in_the_bulk_A": 1.77, "repeat_in_coincidence_cells": 1, "found_by": "A search of 1,990 trials on interatomic potentials, ranked by the learned PET-MAD, varied the grains' slide, the boundary's number of atoms and its repeat, at the crystal's composition. r²SCAN relaxed the lowest candidates, and this is the lowest of those that ended soundly, or the simplest that ties with it. Another form lies within 3% of its energy."}, "in_the_perfect_crystal": [{"form": "in place of W", "r²SCAN": {"site_without_the_guest": {"neighbours": "14 W at a mean 2.92 Å", "Voronoi_volume_A3": 15.9}, "guest_off_that_site_A": 0.56, "guest_to_neighbours_A": {"W": [2.47, 2.47, 2.47, 2.47, 2.69]}, "guest_Voronoi_volume_A3": 15.8, "largest_move_of_the_host_A": 0.08, "guest_Bader_charge_e": -0.8}}], "at_the_boundary": [{"form": "in place of W, 0.6 Å from the plane", "such_places_per_nm2": 6.83, "r²SCAN": {"site_without_the_guest": {"neighbours": "8 W at a mean 2.75 Å", "Voronoi_volume_A3": 16.5}, "guest_off_that_site_A": 0.76, "guest_to_neighbours_A": {"W": [2.37, 2.4, 2.42, 2.44, 2.9]}, "guest_Voronoi_volume_A3": 16.8, "largest_move_of_the_host_A": 0.26, "guest_Bader_charge_e": -0.85, "segregation_energy_eV": -2.8}}, {"form": "interstitial, 0.2 Å from the plane", "such_places_per_nm2": 6.83, "r²SCAN": {"nearest_site_of_the_clean_cell_A": 1.61, "guest_to_neighbours_A": {"W": [2.3, 2.33, 2.42, 2.44, 2.46, 2.58]}, "guest_Voronoi_volume_A3": 14.7, "largest_move_of_the_host_A": 1.11, "guest_Bader_charge_e": -0.97, "segregation_energy_eV": -2.57}}, {"form": "interstitial, 0.9 Å from the plane", "such_places_per_nm2": 6.83, "r²SCAN": {"nearest_site_of_the_clean_cell_A": 1.39, "guest_to_neighbours_A": {"W": [2.3, 2.33, 2.41, 2.42, 2.42, 2.73]}, "guest_Voronoi_volume_A3": 14.8, "largest_move_of_the_host_A": 1.11, "guest_Bader_charge_e": -0.96, "segregation_energy_eV": -2.53}}, {"form": "in place of W, 0.3 Å from the plane (the roomiest site)", "such_places_per_nm2": 6.83, "r²SCAN": {"site_without_the_guest": {"neighbours": "12 W at a mean 2.98 Å", "Voronoi_volume_A3": 18.0}, "guest_off_that_site_A": 1.05, "guest_to_neighbours_A": {"W": [2.48, 2.48, 2.55, 2.57, 2.63, 3.08]}, "guest_Voronoi_volume_A3": 18.5, "largest_move_of_the_host_A": 0.32, "guest_Bader_charge_e": -0.77, "segregation_energy_eV": -2.48}}, {"form": "in place of W, 1.4 Å from the plane", "such_places_per_nm2": 6.83, "r²SCAN": {"site_without_the_guest": {"neighbours": "13 W at a mean 2.97 Å", "Voronoi_volume_A3": 17.4}, "guest_off_that_site_A": 1.02, "guest_to_neighbours_A": {"W": [2.48, 2.48, 2.53, 2.65, 2.65, 2.99]}, "guest_Voronoi_volume_A3": 18.4, "largest_move_of_the_host_A": 0.37, "guest_Bader_charge_e": -0.76, "segregation_energy_eV": -2.37}}, {"form": "in place of W, 1.8 Å from the plane", "such_places_per_nm2": 6.83, "r²SCAN": {"site_without_the_guest": {"neighbours": "9 W at a mean 2.78 Å", "Voronoi_volume_A3": 15.9}, "guest_off_that_site_A": 1.13, "guest_to_neighbours_A": {"W": [2.41, 2.44, 2.55, 2.57, 2.61]}, "guest_Voronoi_volume_A3": 17.2, "largest_move_of_the_host_A": 1.06, "guest_Bader_charge_e": -0.82, "segregation_energy_eV": -2.36}}, {"form": "in place of W, 2.4 Å from the plane (the tightest site)", "such_places_per_nm2": 6.83, "r²SCAN": {"site_without_the_guest": {"neighbours": "12 W at a mean 2.86 Å", "Voronoi_volume_A3": 15.8}, "guest_off_that_site_A": 0.73, "guest_to_neighbours_A": {"W": [2.39, 2.4, 2.41, 2.46, 2.58, 2.72]}, "guest_Voronoi_volume_A3": 15.5, "largest_move_of_the_host_A": 0.6, "guest_Bader_charge_e": -0.9, "segregation_energy_eV": -1.67}}], "lowest_form": {"segregation_energy_eV": {"r²SCAN": -2.8, "PBEsol": -2.35, "RPBE": -2.41}, "agreement": "The methods agree on the sign. In r²SCAN, PBEsol and RPBE the boundary binds the guest. They span 0.45 eV, or 16% of the largest."}, "cohesion": {"method": "The cell is parted at the weakest cut that was found for the clean boundary (others may be as weak) by 13 Å of vacuum, with a dipole correction, and relaxed. The change in the work of separation is the guest's energy on the faces less that in its lowest form at the boundary (Rice and Wang's measure), so a positive one strengthens it and a negative one embrittles it. This is ideal brittle parting, with no plasticity, and it matters only as far as the guest gathers there. r²SCAN relaxed 4 of the potential's forms on the faces.", "lab_check": "This sort passed its lab check, of the sign of a guest's effect on cohesion in metals. Most of those measurements are loose, and the size of the change is unchecked.", "with_the_guest_in_its_lowest_form_on_or_just_under_either_face": {"form": "added, 1.9 Å beyond the outermost plane of a face", "r²SCAN": {"guest_to_neighbours_A": {"W": [2.49, 2.5]}, "largest_move_of_the_host_A": 0.1, "guest_Bader_charge_e": -0.64, "change_in_work_function_eV": 0.23, "segregation_energy_eV": -7.9}, "change_in_work_of_separation_eV_per_guest": {"r²SCAN": -5.1, "PBEsol": -4.71, "RPBE": -5.03}, "at_this_coverage": {"r²SCAN": {"J_m2": -0.93, "percent_of_the_clean_work": -18.3}}, "agreement": "The methods agree on the sign. In r²SCAN, PBEsol and RPBE it lowers the work of separation of the boundary. They span 0.39 eV, or 8% of the largest."}, "with_the_guest_left_where_that_cut_finds_it": {"form": "1.1 Å beyond the outermost plane of a face, with one W site left empty on the other face", "r²SCAN": {"site_without_the_guest": {"neighbours": "8 W at a mean 2.87 Å"}, "guest_to_neighbours_A": {"W": [2.49, 2.57, 2.57]}, "largest_move_of_the_host_A": 0.12, "guest_Bader_charge_e": -0.65, "change_in_work_function_eV": -0.16, "segregation_energy_eV": -7.24}, "change_in_work_of_separation_eV_per_guest": {"r²SCAN": -4.44, "PBEsol": -4.15, "RPBE": -4.35}, "at_this_coverage": {"r²SCAN": {"J_m2": -0.81, "percent_of_the_clean_work": -15.9}}, "agreement": "The methods agree on the sign. In r²SCAN, PBEsol and RPBE it lowers the work of this parting, which isn't the easiest. They span 0.29 eV, or 7% of the largest."}}, "structure": {"about": "The lowest form at the boundary, relaxed in r²SCAN, in Å, from the guest outwards. The boundary is normal to z.", "cell": [[9.507, 0.0, 0.0], [4.753, 9.239, 0.0], [0.0, 0.0, 26.667]], "atoms": "Cl 0.00 0.00 0.00; W -0.57 1.73 1.53; W 0.47 1.82 -1.49; W -1.27 -0.49 -2.00; W 1.20 -0.62 2.03; W 1.92 -0.44 -2.13; W -1.98 -0.57 2.20; W 3.24 -0.82 -0.01; W -3.27 -0.82 0.04; W 2.62 1.64 1.44; W -1.56 -3.04 0.06; W 1.62 -3.06 -0.13; W -2.71 1.73 -1.38; W 0.33 -2.62 -2.48; W -0.40 -2.75 2.53; W 0.96 3.84 1.13; W -1.07 3.92 -1.07; W 0.35 0.12 -4.19; W 3.64 1.75 -1.35; W -0.43 -0.03 4.24; W -3.75 1.66 1.39; W 1.09 2.13 3.69; W -1.18 2.28 -3.64; W -2.84 -2.60 -2.50; W -2.25 3.88 1.13; W 2.14 3.96 -1.07; W 2.76 -2.72 2.53; W 1.98 2.31 -3.66; W -2.08 2.15 3.71; W 4.41 -0.55 2.17; W -4.47 -0.41 -2.12; W 2.71 -0.02 4.23; W -2.80 0.13 -4.18; W -3.56 -2.75 2.56; W -1.22 -2.04 -4.72; W 1.15 -2.20 4.77; W -0.50 4.37 3.21; W 3.53 0.14 -4.20; W 0.41 4.51 -3.14; W 1.95 -2.04 -4.75; W -3.61 -0.02 4.26; W -4.71 -3.08 -0.10; W -2.02 -2.21 4.80; W 4.10 3.86 1.11; W 4.26 2.13 3.69; W 2.67 4.35 3.21; W -0.46 2.68 5.87; W 0.38 2.86 -5.81; W -1.22 0.69 -6.37; W 1.14 0.50 6.42; W 3.58 4.49 -3.14; W 5.30 3.91 -1.06; W 1.95 0.70 -6.38; W 5.15 2.28 -3.64; W -2.03 0.51 6.43; W 0.38 -4.20 -5.29; W -4.38 -2.04 -4.74; W -0.46 -4.38 5.34; W 2.71 2.68 5.87; W -6.02 -2.62 -2.53; W -2.79 2.86 -5.81; W 0.36 -1.48 -6.90; W -0.44 -1.67 6.95; W -2.79 -4.20 -5.29; W 3.55 2.86 -5.81; W -5.20 -2.21 4.79; W -2.80 -1.48 -6.90; W 2.73 -1.67 6.94; W 4.30 0.51 6.43; W -4.38 0.70 -6.39; W -3.63 -4.38 5.34; W 3.53 -1.48 -6.90; W 5.83 4.34 3.21; W -3.61 -1.67 6.95; W -1.21 -3.64 -7.46; W 1.13 -3.85 7.51; W 1.96 -3.64 -7.46; W 0.35 1.26 -8.54; W -0.43 1.04 8.60; W -2.04 -3.85 7.52; W 6.75 4.49 -3.14; W 5.88 2.68 5.88; W 1.14 3.21 8.04; W -1.21 3.42 -7.99; W -2.04 3.21 8.04; W 1.96 3.42 -7.99; W -5.96 -4.20 -5.29; W 2.73 1.04 8.59; W -2.82 1.26 -8.54; W -1.25 -0.93 -9.07; W 1.15 -1.14 9.12; W 1.92 -0.93 -9.07; W 3.52 1.26 -8.54; W -3.60 1.04 8.60; W -4.37 -3.64 -7.46; W -2.02 -1.14 9.12; W 4.30 3.21 8.04; W -6.80 -4.37 5.34; W -5.21 -3.85 7.52; W 5.13 3.42 -7.99; W -4.41 -0.93 -9.07; W 0.42 -3.07 -9.66; W -0.46 -3.31 9.68; W -2.75 -3.07 -9.66; W -5.19 -1.14 9.12; W 2.71 -3.31 9.68; W -3.63 -3.31 9.68; W 0.44 3.97 -10.11; W -0.46 3.73 10.20; W 1.20 1.58 10.80; W -1.31 1.82 -10.80; W -1.97 1.58 10.80; W 1.86 1.82 -10.80; W 0.21 -0.35 -11.15; W 2.70 3.73 10.20; W -0.36 -0.63 11.25; W 3.61 3.97 -10.11; W -2.96 -0.35 -11.15; W 2.81 -0.63 11.25; W 3.38 -0.35 -11.15; W -5.92 -3.07 -9.66; W 4.37 1.58 10.80; W -3.52 -0.63 11.25; W 5.02 1.82 -10.80; W 1.06 -2.80 11.94; W -0.98 -2.61 -12.02; W 5.87 3.73 10.20; W -2.11 -2.80 11.94; W 2.19 -2.61 -12.02; W 6.78 3.97 -10.11; W -4.15 -2.61 -12.02; W -0.94 4.40 -12.22; W 1.00 4.27 12.29; W 2.23 4.40 -12.22; W -2.16 4.27 12.29; W -0.19 2.01 13.16; W -5.28 -2.80 11.94; W 1.44 -0.22 -13.31; W -1.73 -0.22 -13.31; W 2.98 2.01 13.16; W 4.17 4.27 12.29; W -3.36 2.01 13.16; W 5.40 4.40 -12.22; W 4.61 -0.22 -13.31"}, "run_times": ["relaxations with the learned potential PET-MAD, which propose the guest's sites, 3 runs (128 to 144 atoms): 73 to 184 s each on 16 vCPUs (AMD EPYC, Intel Xeon).", "r²SCAN relaxation, 24 runs (128 to 145 atoms): 110 to 1,341 s each on 8 vCPUs (AMD EPYC, AMD EPYC 9755, Intel Xeon).", "r²SCAN single point, with a search for lower electronic states, in the DFT code, 10 runs (128 to 145 atoms): 365 to 1,443 s each on 16 vCPUs (AMD EPYC, AMD EPYC 9755, Intel Xeon, Intel Xeon 6975P-C).", "PBEsol stresses of the perfect crystal, for its lattice, in the DFT code (1 atoms): 4 s on 16 vCPUs (AMD EPYC).", "PBEsol single point, with a search for lower electronic states, in the DFT code, 2 runs (128 atoms): 164 to 244 s each on 16 vCPUs (Intel Xeon).", "RPBE stresses of the perfect crystal, for its lattice, in the DFT code (1 atoms): 5 s on 16 vCPUs (AMD EPYC).", "RPBE single point, with a search for lower electronic states, in the DFT code, 2 runs (128 atoms): 200 to 275 s each on 16 vCPUs (Intel Xeon).", "PBEsol single point, with a search for lower electronic states, in the DFT code, 5 runs (144 to 145 atoms): 25 to 40 s each on one H100.", "RPBE single point, with a search for lower electronic states, in the DFT code, 5 runs (144 to 145 atoms): 23 to 35 s each on one H100.", "r²SCAN single point, with a search for lower electronic states, in the DFT code, 4 runs (144 to 145 atoms): 66 to 80 s each on one H100."]}